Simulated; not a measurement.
{"material": "amorphous Al₄₂La₄₀Si₁₈ oxide", "family": "silicate, aluminate and oxynitride glasses", "design": {"Al": 42, "Mg": 0, "Sr": 0, "La": 40, "Y": 0, "Sc": 0, "Ta": 0, "Ti": 0, "nitrogen": 0}, "nominal_atomic_percent": {"Al": 16.22, "La": 15.44, "Si": 6.95, "O": 61.39}, "method": "One small cell of this glass, which a learned potential quenched from the melt. r²SCAN in the DFT code relaxed the atoms without spin, in a cell whose volume the potential had set, and HSE06 was run on the result. A gap lies between a cell's highest filled and lowest empty levels at Γ, so tail and defect states count. The formation energy is from the elements' crystals and O₂ and N₂ molecules, with no correction. The quench is many orders of magnitude faster than any real melt's, and the glass has no hydrogen or pores, so a deposited film may be denser or lighter. This composition may crystallise or unmix when it is really melted.", "check_against_measurements": "None of these values has been checked against measurements.", "atoms_in_the_cell": {"Al": 14, "La": 12, "O": 49, "Si": 5}, "shows_crystalline_order": false, "formation_energy_ev_per_atom": -3.355, "r2scan_gap_ev": 4.138, "hse06_gap_ev": 5.175, "relaxation": {"converged": true, "steps": 6, "energy_change_ev": -0.102, "largest_force_left_ev_per_angstrom": 0.038}, "structure_from_the_learned_potential": {"cubic_cell_side_angstrom": 10.399, "positions_angstrom": {"Al": [[9.279, 0.823, 1.78], [0.283, 8.101, 6.399], [4.642, 9.472, 2.684], [4.921, 8.743, 7.011], [8.237, 2.241, 4.734], [2.084, 2.097, 7.497], [2.164, 4.301, 9.644], [2.491, 9.347, 8.35], [1.207, 6.18, 4.48], [2.739, 8.625, 4.959], [8.193, 7.953, 8.042], [9.483, 8.159, 2.635], [1.878, 3.583, 2.792], [6.942, 7.385, 2.023]], "La": [[6.342, 9.865, 9.79], [0.152, 7.502, 10.05], [9.011, 4.809, 2.955], [7.039, 5.289, 9.81], [7.197, 9.38, 5.218], [4.952, 5.957, 4.244], [4.703, 1.786, 5.104], [0.818, 0.931, 4.571], [4.019, 7.26, 0.072], [9.621, 0.489, 7.984], [9.837, 4.51, 7.045], [2.324, 0.592, 0.78]], "O": [[8.962, 8.408, 6.523], [6.559, 8.405, 7.792], [8.912, 7.06, 1.33], [10.169, 9.699, 2.037], [2.644, 1.666, 5.927], [5.071, 4.956, 0.775], [9.383, 1.826, 3.228], [5.271, 2.305, 1.44], [6.449, 7.52, 0.277], [4.389, 9.918, 1.013], [7.762, 3.799, 8.045], [0.64, 3.941, 1.555], [5.283, 2.849, 8.023], [2.757, 6.969, 4.332], [8.708, 9.125, 9.28], [0.386, 2.31, 7.111], [1.187, 4.482, 4.105], [2.067, 8.859, 10.161], [8.892, 3.849, 5.063], [2.178, 0.738, 8.625], [2.096, 5.986, 9.99], [0.991, 9.046, 5.107], [7.83, 8.54, 3.117], [8.645, 3.912, 0.61], [4.27, 8.96, 8.754], [3.309, 9.772, 3.767], [7.537, 0.863, 1.339], [3.63, 4.024, 2.766], [5.791, 0.339, 3.244], [10.134, 1.638, 0.398], [6.884, 2.305, 6.021], [4.841, 5.472, 8.481], [10.333, 6.905, 3.513], [4.498, 4.283, 5.986], [1.982, 1.839, 2.784], [6.953, 5.836, 2.897], [3.114, 8.79, 6.671], [6.927, 2.573, 3.464], [7.391, 1.222, 8.458], [8.855, 6.411, 8.553], [5.357, 7.777, 5.523], [5.377, 10.352, 6.292], [0.471, 3.788, 9.399], [2.83, 3.706, 8.045], [0.784, 8.801, 7.932], [8.907, 0.759, 5.577], [5.187, 7.816, 2.54], [0.643, 6.406, 6.156], [3.07, 3.213, 0.34]], "Si": [[4.326, 3.655, 1.318], [4.41, 4.213, 7.595], [6.858, 2.516, 7.629], [6.435, 1.553, 2.322], [10.114, 3.296, 0.363]]}}, "structure_relaxed_by_dft": {"cubic_cell_side_angstrom": 10.399, "positions_angstrom": {"Al": [[9.284, 0.865, 1.807], [0.277, 8.109, 6.406], [4.637, 9.479, 2.691], [4.897, 8.727, 7.0], [8.218, 2.266, 4.741], [2.09, 2.075, 7.508], [2.194, 4.282, 9.649], [2.491, 9.327, 8.357], [1.199, 6.191, 4.479], [2.7, 8.645, 4.95], [8.178, 7.96, 8.06], [9.486, 8.186, 2.604], [1.876, 3.591, 2.803], [6.951, 7.399, 2.02]], "La": [[6.343, 9.864, 9.771], [0.155, 7.452, 10.033], [9.029, 4.827, 2.949], [7.031, 5.264, 9.802], [7.2, 9.36, 5.225], [4.952, 5.95, 4.251], [4.688, 1.764, 5.08], [0.796, 0.985, 4.616], [4.007, 7.29, 0.134], [9.628, 0.449, 7.97], [9.838, 4.492, 7.039], [2.29, 0.569, 0.801]], "O": [[8.967, 8.466, 6.566], [6.557, 8.44, 7.785], [8.923, 7.08, 1.301], [10.185, 9.741, 2.042], [2.68, 1.61, 5.963], [5.065, 4.964, 0.776], [9.384, 1.895, 3.231], [5.29, 2.328, 1.436], [6.443, 7.531, 0.268], [4.363, 9.904, 1.014], [7.78, 3.749, 8.05], [0.671, 3.983, 1.546], [5.288, 2.812, 8.021], [2.743, 6.99, 4.319], [8.695, 9.12, 9.31], [0.403, 2.286, 7.06], [1.173, 4.488, 4.114], [2.049, 8.839, 10.179], [8.879, 3.874, 5.096], [2.149, 0.72, 8.648], [2.128, 5.966, 9.99], [0.962, 9.08, 5.121], [7.838, 8.576, 3.093], [8.678, 3.937, 0.601], [4.267, 8.945, 8.753], [3.301, 9.779, 3.766], [7.545, 0.875, 1.351], [3.619, 4.04, 2.746], [5.786, 0.348, 3.231], [10.159, 1.662, 0.434], [6.861, 2.31, 6.006], [4.889, 5.427, 8.462], [10.339, 6.929, 3.489], [4.481, 4.253, 5.976], [1.974, 1.847, 2.803], [6.974, 5.851, 2.894], [3.098, 8.773, 6.662], [6.921, 2.599, 3.462], [7.382, 1.168, 8.394], [8.832, 6.405, 8.532], [5.394, 7.707, 5.565], [5.344, 10.326, 6.248], [0.5, 3.766, 9.396], [2.839, 3.685, 8.044], [0.788, 8.779, 7.951], [8.9, 0.773, 5.568], [5.2, 7.831, 2.558], [0.602, 6.411, 6.147], [3.093, 3.181, 0.326]], "Si": [[4.323, 3.662, 1.311], [4.422, 4.177, 7.581], [6.857, 2.49, 7.609], [6.442, 1.568, 2.326], [10.145, 3.315, 0.374]]}}, "run_times": ["a learned potential's quench at 7 K/ps in LAMMPS, 4 melts to a run, 4 runs (399 to 401 atoms): 3,274 to 3,332 s each on 4 vCPUs (AMD EPYC).", "a learned potential's quench of 6 small cells in LAMMPS (80 atoms): 179 s on 4 vCPUs (AMD EPYC).", "r²SCAN relaxation, 6 runs (78 to 80 atoms): 21 to 106 s each on 16 vCPUs (AMD EPYC, Intel Xeon).", "r²SCAN single point, 6 runs (78 to 80 atoms): 8 to 23 s each on 16 vCPUs (Intel Xeon).", "HSE06 single point, 6 runs (78 to 80 atoms): 14 to 28 s each on 16 vCPUs (AMD EPYC, Intel Xeon)."]}